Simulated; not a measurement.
{"formula": "KAg2Sb2", "space_group": "C2/m", "property": "Bader charges", "method": {"name": "r²SCAN+rVV10, with Bader's analysis of the density", "program": "our DFT code", "known_error": "In our tests on over 100 crystals, our DFT code's and VASP's mean charges of an element differed by 0.01 e in the median, and by about 0.3 e at most, in perchlorates, where our DFT code's match a calculation with all the electrons."}, "notes": ["A Bader charge is not an oxidation state: in a salt it's usually smaller, and in an alloy it also counts how the atoms share the space.", "Our own script averages the atoms' charges, and gives any maximum of the density on a bond between two like atoms of a non-metal or metalloid to those atoms.", "Electrons between the atoms, as in an electride, count as an atom's unless the density has a maximum there.", "The values leave out spin–orbit coupling."], "caution": "The crystal's structure or ground state is in some doubt; see the notes after the results.", "values": {"mean_charges_e": {"K": 0.77, "Ag": -0.12, "Sb": -0.27}, "mean_basin_volumes_Å3": {"K": 20.3, "Ag": 23.0, "Sb": 32.6}}, "structure": {"cell": {"a": 12.27, "b": 4.725, "c": 4.864, "beta": 110.97}, "sites": [["K", "2a", 0, 0, 0], ["Ag", "4i", 0.2486, 0, 0.8114], ["Sb", "4i", 0.3768, 0, 0.4192]], "relaxed_in": "r²SCAN+rVV10", "starting_structure": "a guess, made by putting other elements into another crystal's structure, and relaxing or resizing it with learned potentials"}, "ground_state": {"method": "r²SCAN+rVV10", "program": "our DFT code", "energy_above_hull_meV_per_atom": 0, "magnetic_order": "none"}, "notes_on_the_results": {"notes": ["The remaining notes are on the crystal's structure and ground state.", "Learned potentials relaxed some other structures of this formula and put them higher, and DFT didn't calculate them, so one may still be lower."]}, "run_times": {"this_property": ["Our DFT code, r²SCAN+rVV10 single point with Bader charges (5 atoms, 768 k-points): 12 s on 16 vCPUs (Intel Xeon)."]}}